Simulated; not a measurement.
{"property": "how strain changes a point defect's energies", "host": "crystalline InGaZnO4 with Ga and Zn ordered", "formula": "InGaZnO4", "defect": "Sn on a site of In paired with a vacancy of In", "symbol": "Sn_In–v_In", "method": "Plane-wave PAW DFT, in a supercell of 168 sites with one k-point away from Γ, Gaussian smearing of 0.01 eV and no symmetry, at 0 K and without vibrations, dispersion or spin–orbit coupling. Each charge starts from its own lowest site, structure and spin, which a search of many sites, rebonded shapes and random moves had found in r²SCAN and HSE06, without strain and with an older build. HSE06 relaxed the atoms to 0.005 eV/Å without strain, and to 0.01 at each strain of the series. DD-r²SCAN, r²SCAN and HSEsol each moved the atoms again, without strain. Each method has its own lattice and elastic constants, and its cutoff's middle is 510 eV in HSE06, 570 eV in DD-r²SCAN, 570 eV in r²SCAN and 570 eV in HSEsol. DD-r²SCAN is a dielectric-dependent global hybrid on r²SCAN, whose 24.7% of exact exchange is the inverse of r²SCAN's optical permittivity. Each relaxed cell was searched for lower electronic states, with an open shell's net spin held. A strained one starts from the unstrained structure and magnetic order, so another form may come lower under strain. Dipoles come from the stress less the perfect supercell's, averaged over the defect's own symmetry. Charged formation energies have Kumagai and Oba's correction, with r²SCAN's static permittivity and its slope in the strain. Their dipoles take the band edge's own slope, in place of the program's estimated offset.", "known_error": "Against measurements, and as a share of their mean size, HSE06 missed the volumes of 12 dopants in Si, Ge, GaAs and diamond by 20% on average, the pressure shifts of 16 levels in Si, Ge, GaAs and InP by 19%, and the traceless dipoles of 6 defects in Si and diamond by 26%, with every clear sign right. Most of those levels' shifts are largely the band's own. No other host was checked, and so no oxide or nitride.", "definitions": "Strain and stress are positive in tension. The conventional cell's a lies along x and its b in the plane of x and y, and tensors are listed as xx, yy, zz, yz, xz and xy. The elastic dipole is minus the formation energy's slope in the strain, with the atoms' chemical potentials fixed. The relaxation volume is that energy's slope in the pressure, where 1 Å³ is 6.24 meV/GPa. It's the crystal's change of volume at a fixed number of sites. An atom's listed neighbours are only its nearest, and may leave out bonds that are over about a tenth longer. So these volumes and the series leave out the new site that a vacancy's atom may take elsewhere, which its formation volume and enthalpy would include. A charged defect's values depend on where its electrons go, and have the Fermi level tied to the valence band's top unless they name the conduction band. Where a strain splits either edge, dipoles and slopes take its mean, while the series takes the highest valence state and the lowest conduction one. Under biaxial strain the crystal is a film on the named plane with a free face, and under uniaxial stress a bar along the named direction with free sides, both by linear elasticity. The values hold only for the printed form and its copies under the host's symmetry. Any form on an unlike site or along an unlike bond wasn't strained, though it can lie close in energy and have slopes of the other sign.", "notes": ["By the search it can also take the charge +1 and +2, at which it wasn't strained.", "All the methods share a supercell and k-point that needn't have the host's symmetry. Where an unpaired electron has nearly equal orbitals to choose from, that can pick one or turn the dipole.", "r²SCAN has no value for the charge -1, since its spin was shared out differently."], "host_crystal": {"space_group": "P2/m", "a_b_c_Å": {"HSE06": [5.751, 3.292, 8.862], "DD-r²SCAN": [5.718, 3.272, 8.774], "r²SCAN": [5.758, 3.296, 8.828], "HSEsol": [5.709, 3.269, 8.758]}, "β_in_HSE06_degrees": 103.1, "volume_per_atom_Å3": {"HSE06": 11.67, "DD-r²SCAN": 11.42, "r²SCAN": 11.65, "HSEsol": 11.37}, "bulk_modulus_GPa": {"HSE06": 171, "DD-r²SCAN": 189, "r²SCAN": 176, "HSEsol": 187}, "elastic_constants_in_HSE06_GPa": {"C11": 278, "C12": 146, "C13": 133, "C15": 8, "C22": 283, "C23": 132, "C25": -10, "C33": 206, "C35": 2, "C44": 73, "C46": -11, "C55": 71, "C66": 66}, "band_gap_eV": {"HSE06": 3.03, "DD-r²SCAN": 4.2, "r²SCAN": 1.79, "HSEsol": 3.04}, "gap_under_pressure_meV_per_GPa": {"HSE06": 23.1, "DD-r²SCAN": 23.0, "r²SCAN": 19.7, "HSEsol": 22.7}, "dipole_to_add_per_unit_charge_for_the_conduction_band_in_HSE06_eV": [6.1, 8.3, 1.0, 0.0, 0.0, 0.0]}, "states": [{"charge": -1, "net_spin_μB": 1, "structure_in_HSE06": {"point_group_within_0.04_Å": "1", "in_words": "One Sn has 6 O at 1.98 to 2.19 Å, and lies on a site of In, which in the perfect crystal has 6 neighbours at a mean 2.19 Å. A site of In, which in the perfect crystal has 6 neighbours at a mean 2.19 Å, is empty, with 6 O at 2.38 to 2.50 Å from its middle. The host's other largest moves are O by 0.32 Å. The largest moments, in μB, are 0.88 on O.", "nearest_atoms_Å": ["Sn 1.42 0.81 0.01", "O 0.75 -0.72 -1.07", "O -0.23 1.03 1.19", "O 2.42 -0.71 1.04", "O 0.54 2.40 -1.03", "O 2.41 2.40 0.98", "O 3.30 0.85 -1.11", "O -3.51 -0.82 1.13", "O -2.49 0.99 -1.19", "O -2.50 -2.63 -1.22", "O -0.34 -2.64 1.20"]}, "Bader_charges_and_volumes_in_HSE06": "Sn +2.56 e and 10.1 Å³; the perfect host's Ga +1.99 e and 8.0 Å³; the perfect host's In +1.98 e and 11.6 Å³; the perfect host's O -1.33 e and 13.1 Å³; the perfect host's Zn +1.35 e and 9.8 Å³", "elastic_dipole_eV": {"HSE06": [-2.4, -1.8, 1.1, -0.4, 2.2, 0.9], "DD-r²SCAN": [-3.0, -2.3, 1.4, -0.4, 2.4, 1.0], "HSEsol": [-2.6, -2.1, 0.7, -0.4, 2.3, 0.9]}, "relaxation_volume_Å3": {"HSE06": -0.4, "DD-r²SCAN": -0.6, "HSEsol": -0.8}, "relaxation_volume_with_the_Fermi_level_at_the_conduction_band_Å3": {"HSE06": -4.1, "DD-r²SCAN": -4.3, "HSEsol": -4.4}, "slopes_of_the_formation_energy": {"meV_per_%_of_biaxial_strain": {"(0 0 1)": {"HSE06": 54, "DD-r²SCAN": 69, "HSEsol": 54}}, "meV_per_%_of_strain_under_uniaxial_stress": {"[1 0 0]": {"HSE06": 27, "DD-r²SCAN": 31, "HSEsol": 24}}}}, {"charge": -2, "net_spin_μB": 0, "structure_in_HSE06": {"point_group_within_0.1_Å": "1", "in_words": "One Sn has 6 O at 1.98 to 2.19 Å, and lies on a site of In, which in the perfect crystal has 6 neighbours at a mean 2.19 Å. A site of In, which in the perfect crystal has 6 neighbours at a mean 2.19 Å, is empty, with 6 O at 2.41 to 2.51 Å from its middle. The host's other largest moves are O by 0.33 Å.", "nearest_atoms_Å": ["Sn 1.42 0.81 0.01", "O 0.75 -0.71 -1.07", "O -0.22 1.04 1.19", "O 2.42 -0.71 1.04", "O 0.54 2.40 -1.03", "O 2.41 2.40 0.98", "O 3.31 0.86 -1.11", "O -3.58 -0.82 1.08", "O -0.33 -2.65 1.20", "O -2.50 1.04 -1.22", "O -2.52 -2.68 -1.25"]}, "Bader_charges_and_volumes_in_HSE06": "Sn +2.56 e and 10.1 Å³", "elastic_dipole_eV": {"HSE06": [-1.8, -1.5, -1.3, -0.4, 1.5, 0.9], "DD-r²SCAN": [-2.6, -2.3, -1.0, -0.3, 1.8, 1.0], "r²SCAN": [-3.3, -3.1, -2.7, -0.3, 2.0, 0.9], "HSEsol": [-2.1, -1.7, -1.4, -0.4, 1.6, 0.9]}, "relaxation_volume_Å3": {"HSE06": -1.4, "DD-r²SCAN": -1.5, "r²SCAN": -2.7, "HSEsol": -1.4}, "relaxation_volume_with_the_Fermi_level_at_the_conduction_band_Å3": {"HSE06": -8.8, "DD-r²SCAN": -8.8, "r²SCAN": -9.1, "HSEsol": -8.7}, "slopes_of_the_formation_energy": {"meV_per_%_of_biaxial_strain": {"(0 0 1)": {"HSE06": 15, "DD-r²SCAN": 35, "r²SCAN": 30, "HSEsol": 21}}, "meV_per_%_of_strain_under_uniaxial_stress": {"[1 0 0]": {"HSE06": 10, "DD-r²SCAN": 16, "r²SCAN": 14, "HSEsol": 12}}}}], "levels": [{"transition": "(-1/-2)", "above_the_valence_band_eV": {"HSE06": 1.27, "DD-r²SCAN": 1.91, "HSEsol": 1.15}, "growth_of_its_distance_from_the_valence_band_meV_per_GPa": {"HSE06": -6, "DD-r²SCAN": -6, "HSEsol": -4}, "growth_of_its_distance_from_the_conduction_band_meV_per_GPa": {"HSE06": 29, "DD-r²SCAN": 29, "HSEsol": 27}}], "agreement_of_the_methods": "Each of the defect's volumes and slopes has 3 to 4 methods. Of the 10 that aren't close to zero, they agree on every sign, and their range is a median 26% of the largest size. They agree on the order of the charges' volumes.", "series_in_HSE06": {"hydrostatic_pressure": {"volume_change_%": [-1.5, 0.0, 1.5], "pressure_GPa": [2.68, 0.0, -2.45], "band_gap_eV": [3.092, 3.032, 2.974], "charge_-1": {"change_in_formation_energy_meV": [-11, 0, 0], "mean_distance_from_Sn_to_its_6_nearest_O_Å": [2.077, 2.084, 2.091], "mean_distance_from_an_empty_site_of_In_to_its_neighbours_Å": [2.404, 2.431, 2.456]}, "charge_-2": {"change_in_formation_energy_meV": [-27, 0, 17], "mean_distance_from_Sn_to_its_6_nearest_O_Å": [2.075, 2.082, 2.089], "mean_distance_from_an_empty_site_of_In_to_its_neighbours_Å": [2.436, 2.46, 2.483]}, "(-1/-2)_above_the_valence_band_eV": [1.251, 1.267, 1.284]}, "biaxial_strain_on_(0 0 1)": {"strain_%": [-2.0, -1.0, 0.0, 1.0, 2.0], "stress_GPa": [-5.47, -2.64, 0.0, 2.47, 4.77], "volume_change_per_unit_strain": 0.71, "band_gap_eV": [3.303, 3.166, 3.032, 2.904, 2.783], "rise_of_the_valence_top_beyond_its_mean_slope_meV": [0, 0, 0, -1, -5], "charge_-1": {"change_in_formation_energy_meV": [-185, -73, 0, 45, 68], "mean_distance_from_Sn_to_its_6_nearest_O_Å": [2.069, 2.077, 2.084, 2.091, 2.098], "mean_distance_from_an_empty_site_of_In_to_its_neighbours_Å": [2.379, 2.406, 2.431, 2.451, 2.47]}, "charge_-2": {"change_in_formation_energy_meV": [-125, -42, 0, 8, -6], "mean_distance_from_Sn_to_its_6_nearest_O_Å": [2.068, 2.075, 2.082, 2.09, 2.096], "mean_distance_from_an_empty_site_of_In_to_its_neighbours_Å": [2.406, 2.434, 2.46, 2.483, 2.504]}, "(-1/-2)_above_the_valence_band_eV": [1.327, 1.298, 1.267, 1.23, 1.193]}, "uniaxial_stress_along_[1 0 0]": {"strain_%": [-1.0, 0.0, 1.0], "stress_GPa": [-1.73, 0.0, 1.7], "volume_change_per_unit_strain": 0.24, "band_gap_eV": [3.063, 3.032, 3.002], "charge_-1": {"change_in_formation_energy_meV": [-32, 0, 23], "mean_distance_from_Sn_to_its_6_nearest_O_Å": [2.082, 2.084, 2.086], "mean_distance_from_an_empty_site_of_In_to_its_neighbours_Å": [2.422, 2.431, 2.439]}, "charge_-2": {"change_in_formation_energy_meV": [-18, 0, 7], "mean_distance_from_Sn_to_its_6_nearest_O_Å": [2.08, 2.082, 2.085], "mean_distance_from_an_empty_site_of_In_to_its_neighbours_Å": [2.451, 2.46, 2.469]}, "(-1/-2)_above_the_valence_band_eV": [1.282, 1.267, 1.251]}}, "run_times": ["HSE06 relaxation and search for lower states of the perfect supercell, in the DFT code (168 atoms): 39 s on one H100.", "HSE06 relaxation and search for lower states, in the DFT code, 2 runs (167 atoms): 38 to 42 s each on one H200.", "HSE06 relaxations and searches for lower states under strain of the perfect supercell, in the DFT code, 3 runs (168 atoms): 62 to 110 s each on one H200.", "HSE06 relaxations and searches for lower states under strain, in the DFT code, 2 runs (167 atoms): 241 to 260 s each on one H200.", "DD-r²SCAN relaxation and search for lower states of the perfect supercell, in the DFT code (168 atoms): 48 s on one H200.", "DD-r²SCAN relaxation and search for lower states, in the DFT code, 2 runs (167 atoms): 42 to 68 s each on one H200.", "r²SCAN relaxation and search for lower states of the perfect supercell, in the DFT code (168 atoms): 88 s on 16 vCPUs (AMD EPYC).", "r²SCAN relaxation and search for lower states, in the DFT code, 2 runs (167 atoms): 146 to 358 s each on 16 vCPUs (AMD EPYC).", "HSEsol relaxation and search for lower states of the perfect supercell, in the DFT code (168 atoms): 53 s on one H200.", "HSEsol relaxation and search for lower states, in the DFT code, 2 runs (167 atoms): 49 to 70 s each on one H200."]}